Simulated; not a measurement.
{"material": "P2₁/c La₂Si₂O₇(011) on F-43m SiGe(110)", "family": "junctions of semiconductors and insulators", "design": {"substrate": "SiGe", "film": "La2Si2O7", "fit": 1}, "method": "One abrupt interface between two stoichiometric slabs in vacuum, at 0 K, with the film strained to the substrate. Indices are on the axes of each space group's standard setting. Each crystal was relaxed beforehand in r²SCAN+rVV10 in VASP. The learned potential PET-MAD ranked its faces and endings, and with D3 chose the arrangement, and but for magnetic metals and some other magnets set the film's thinning and inner displacements and each slab's far face, which DFT holds as they are. r²SCAN+rVV10 in our DFT code (PAW, 480 eV, dipole correction) relaxed up to 6 Å on each side of the interface, and the same atoms of each slab alone, for up to three pairs of endings. The values are those of the pair with the highest work of separation less the cost of its two cuts, which is the potential's less what the bare slabs gain in DFT. Band edges are those of the unstrained bulk crystals in HSE06, plus any spin–orbit shift from r²SCAN in VASP, lined up by the atoms' potentials in each slab's middle, and followed to the interface along any field there.", "check_against_measurements": {"summary": "The valence offsets were compared with published measurements on 103 pairs, whatever face was measured, and the conduction offsets on 40, many of them derived from measured gaps. They were 0.91 and 0.93 eV off (root mean square). Half of the valence offsets were within 0.38 eV, but 19 missed by over 1 eV, and the worst by 3.9 eV. Sorted afterwards, those with a face that is said to be made neutral by a partly filled plane, or with a warning of a field, did no better than predicting no change, and those with a gap of over 6 eV were about 1.2 eV off. The work and the dipole are unchecked. About a fifth of the library was added after this comparison: most of its magnets, ordered alloys and semimetals, every crystal of over 24 atoms, and those with Pr, Nd or a noble gas.", "properties": {"valence offset": {"bar": "missed, with a mean error in a change of 0.92 eV, against a bar of 0.35 and 1.76 for predicting no change", "least_change_taken_as_resolved": "0.95 eV"}, "conduction offset": {"bar": "missed, with a mean error in a change of 0.70 eV, against a bar of 0.35 and 1.42 for predicting no change", "least_change_taken_as_resolved": "0.95 eV"}}}, "known_limit": "Our DFT code often warns that a k-mesh, which is shifted off Γ, lacks the crystal's symmetry. For 107 bulk crystals with that warning, the HSE06 gaps were within 0.1 eV of VASP's. Its effect on the slabs is untested.", "warnings": ["Only those faces of La₂Si₂O₇ that have small cells were tried, so it may have one of lower energy.", "Nothing tests how far the two crystals would react in time, or whether this interface could be grown. Other faces, endings or oxygen contents can give very different values."], "caution": "Some of these results are doubtful; see the notes after them.", "substrate": {"formula": "SiGe", "space_group": "F-43m", "lattice_lengths_A": [5.53, 5.53, 5.53], "face": "(110)", "cells_in_the_ending": 1, "outer_planes_before_relaxing": "SiGe, SiGe at 2.0 Å", "on_the_relaxed_bare_face": "each element's outermost atom lies at a depth of 0.0 Å for Ge and 0.8 Å for Si", "hse06_gap_eV": 1.01, "r2scan_rvv10_gap_without_spin_orbit_coupling_eV": 0.72, "spin_orbit_coupling_included": true, "bare_ionisation_energy_eV": 5.17, "bare_electron_affinity_eV": 4.16}, "film": {"formula": "La2Si2O7", "space_group": "P2_1/c", "lattice_lengths_A": [5.424, 8.746, 14.177], "face": "(011)", "cells_in_the_ending": 1, "outer_planes_before_relaxing": "La, La at 0.4 Å, O₂ at 0.9 Å, O₃ at 1.4 Å (the cut goes through a plane of La₂O, and leaves it partly filled, with La)", "on_the_relaxed_bare_face": "each element's outermost atom lies at a depth of 0.0 Å for La, 0.1 Å for O and 1.2 Å for Si", "note": "The lattice lengths are the unstrained crystal's, and the bare levels the strained film's.", "hse06_gap_eV": 6.95, "r2scan_rvv10_gap_without_spin_orbit_coupling_eV": 5.57, "spin_orbit_coupling_included": true, "bare_ionisation_energy_eV": 5.28, "bare_electron_affinity_eV": -1.67}, "fit": "1 cell of La₂Si₂O₇(011) on 4 of SiGe(110), with [100] along [001], in 86.5 Å² and 236 atoms; the film is strained by +2.0% and −0.9% in the plane and −0.3% along its normal", "values": {"valence_offset_eV": -2.38, "conduction_offset_eV": 3.56, "work_of_separation_J_per_m2": 0.77, "shortest_distance_across_A": 1.7, "interface_dipole_eV": -2.27, "alignment": "straddling (type I), with the lower conduction edge in SiGe and the higher valence edge in SiGe"}, "standard_errors": {}, "definitions": {"valence_offset_eV": "The film's valence edge less the substrate's.", "conduction_offset_eV": "The film's conduction edge less the substrate's.", "work_of_separation_J_per_m2": "The energy to part the interface into two relaxed slabs, with the film still strained.", "shortest_distance_across_A": "The shortest distance between an atom of the substrate and one of the film.", "interface_dipole_eV": "How far joining raises the film's levels against the substrate's, from where a common vacuum level puts them."}, "search": ["the learned potential PET-MAD, with D3's dispersion, relaxed 32 placings, and has a work of separation of 0.87 J/m² for this one", "SiGe ends, before relaxing and in one cell of its face, in SiGe, SiGe at 2.0 Å", "La₂Si₂O₇ ends, before relaxing and in one cell of its face, in La, La at 0.4 Å, O₂ at 0.9 Å, O₃ at 1.4 Å (the cut goes through a plane of La₂O, and leaves it partly filled, with La)", "the far face of SiGe, away from the interface, is capped with hydrogen, which the count of atoms includes"], "other_endings": [], "bonding": "shortest distance across 1.70 Å (O–Si, the film's atom first); contacts within 1.17 times their covalent radii and 0.7 Å of both atoms' shortest: O–Si 1.2 per nm² at 1.70 Å, La–Ge 4.6 per nm² at 3.21–3.65 Å, La–Si 1.2 per nm² at 3.33 Å", "structure": {"cell_A": [[0.0, 5.53, 0.0], [-15.643, 0.0, 0.0], [0.0, 0.0, 60.48]], "symbols": "Ge Si Ge Si Ge Si Ge Si Ge Si Ge Si Ge Si Ge Si Ge Si Ge Si Ge Si Ge Si H H Ge Si Ge Si Ge Si Ge Si Ge Si Ge Si Ge Si Ge Si Ge Si Ge Si Ge Si Ge Si H H Ge Si Ge Si Ge Si Ge Si Ge Si Ge Si Ge Si Ge Si Ge Si Ge Si Ge Si Ge Si H H Ge Si Ge Si Ge Si Ge Si Ge Si Ge Si Ge Si Ge Si Ge Si Ge Si Ge Si Ge Si H H La La O O O O O La O Si O O Si O Si Si O O O La O O O O La O O O Si Si O Si O O Si O La O O O O O La La La La O O O O O La O Si O O Si O Si Si O O O La O O O O La O O O Si Si O Si O O Si O La O O O O O La La La La O O O O O La O Si O O Si O Si Si O O O La O O O O La O O O Si Si O Si O O Si O La O O O O O La La", "substrate_atoms": 104, "positions_from_the_learned_potential_A": [[-9.77, 2.75, 8.45], [-7.81, 1.4, 8.44], [-11.72, 0.0, 10.37], [-9.77, 4.15, 10.37], [-9.77, 2.77, 12.33], [-11.73, 1.38, 12.33], [-11.73, 0.0, 14.28], [-9.78, 4.15, 14.28], [-9.78, 2.77, 16.24], [-11.73, 1.38, 16.24], [-11.73, 5.53, 18.19], [-9.78, 4.15, 18.19], [-9.78, 2.77, 20.15], [-11.73, 1.38, 20.15], [-11.73, 0.0, 22.1], [-9.78, 4.15, 22.1], [-9.78, 2.77, 24.06], [-11.73, 1.38, 24.06], [-11.74, 5.52, 26.01], [-9.79, 4.13, 26.02], [-9.81, 2.66, 27.94], [-11.77, 1.27, 28.04], [-11.83, 0.05, 30.15], [-9.86, 4.46, 29.48], [-9.77, 3.64, 7.2], [-7.81, 0.52, 7.23], [-5.86, 2.75, 8.45], [-3.9, 1.4, 8.44], [-7.81, 0.0, 10.37], [-5.86, 4.15, 10.37], [-5.86, 2.77, 12.33], [-7.82, 1.38, 12.33], [-7.82, 0.0, 14.28], [-5.87, 4.15, 14.28], [-5.87, 2.77, 16.24], [-7.82, 1.38, 16.24], [-7.82, 5.53, 18.19], [-5.87, 4.15, 18.19], [-5.87, 2.77, 20.15], [-7.82, 1.38, 20.15], [-7.82, 0.0, 22.1], [-5.87, 4.15, 22.1], [-5.87, 2.77, 24.06], [-7.82, 1.38, 24.06], [-7.82, 5.52, 26.0], [-5.85, 4.16, 26.01], [-5.86, 2.75, 27.95], [-7.81, 1.35, 27.98], [-7.86, 0.09, 30.03], [-5.86, 4.5, 29.55], [-5.86, 3.64, 7.2], [-3.9, 0.52, 7.23], [-1.95, 2.75, 8.45], [-15.64, 1.4, 8.44], [-3.9, 0.0, 10.37], [-1.95, 4.15, 10.37], [-1.95, 2.77, 12.33], [-3.91, 1.38, 12.33], [-3.91, 0.0, 14.28], [-1.96, 4.15, 14.28], [-1.96, 2.77, 16.24], [-3.91, 1.38, 16.24], [-3.91, 5.53, 18.19], [-1.96, 4.15, 18.19], [-1.96, 2.77, 20.15], [-3.91, 1.38, 20.15], [-3.91, 0.0, 22.1], [-1.96, 4.15, 22.1], [-1.96, 2.77, 24.06], [-3.91, 1.38, 24.06], [-3.9, 0.03, 26.05], [-1.97, 4.13, 26.09], [-1.97, 2.81, 28.14], [-3.91, 1.36, 28.07], [-3.97, 0.22, 30.21], [-1.95, 4.39, 30.08], [-1.95, 3.64, 7.2], [-15.63, 0.52, 7.23], [-13.68, 2.75, 8.45], [-11.72, 1.4, 8.44], [-15.64, 0.0, 10.37], [-13.68, 4.15, 10.37], [-13.68, 2.77, 12.33], [-15.64, 1.38, 12.33], [0.0, 0.0, 14.28], [-13.69, 4.15, 14.28], [-13.69, 2.77, 16.24], [0.0, 1.38, 16.24], [0.0, 5.53, 18.19], [-13.69, 4.15, 18.19], [-13.69, 2.77, 20.15], [0.0, 1.38, 20.15], [0.0, 0.0, 22.1], [-13.69, 4.15, 22.1], [-13.69, 2.77, 24.06], [0.0, 1.38, 24.06], [-0.02, 0.01, 26.01], [-13.7, 4.15, 26.01], [-13.67, 2.76, 27.96], [-0.01, 1.41, 27.95], [-15.54, 0.03, 29.84], [-13.73, 4.04, 29.98], [-13.68, 3.64, 7.2], [-11.72, 0.52, 7.23], [-7.64, 4.66, 53.28], [-13.6, 4.89, 53.13], [-6.0, 3.08, 53.11], [-5.75, 0.4, 52.76], [-13.98, 1.64, 52.89], [-15.58, 4.46, 52.53], [-8.83, 0.88, 52.64], [-3.82, 4.43, 52.12], [-12.22, 3.38, 51.92], [-5.8, 1.86, 52.03], [-8.96, 3.45, 51.84], [-11.96, 0.6, 51.83], [-12.91, 1.93, 51.72], [-1.96, 0.3, 51.45], [-8.64, 1.9, 51.39], [-0.93, 4.59, 51.27], [-4.43, 2.25, 51.28], [-1.93, 3.31, 51.13], [-7.05, 1.86, 50.98], [-10.68, 4.7, 50.48], [-13.51, 1.89, 50.18], [-9.5, 1.4, 50.14], [-4.18, 5.1, 50.06], [-0.0, 4.71, 49.93], [-2.84, 1.76, 49.56], [-6.46, 4.48, 49.0], [-11.58, 3.18, 48.82], [-9.1, 4.2, 48.73], [-12.64, 1.95, 48.8], [-4.88, 4.68, 48.67], [-11.79, 0.57, 48.53], [-0.46, 4.67, 48.38], [-1.49, 0.37, 48.04], [-4.27, 3.32, 48.02], [-7.71, 4.46, 47.99], [-1.26, 3.31, 47.95], [-9.61, 1.84, 47.83], [-4.56, 0.39, 47.67], [-13.52, 2.3, 47.49], [-14.84, 4.98, 47.43], [-7.78, 0.28, 47.09], [-7.63, 3.22, 46.89], [-12.6, 4.55, 46.7], [-15.52, 1.75, 46.54], [-2.84, 4.62, 46.26], [-5.76, 1.81, 46.1], [-10.72, 3.14, 45.91], [-10.58, 0.54, 45.71], [-3.52, 1.38, 45.37], [-4.84, 4.06, 45.31], [-13.8, 0.44, 45.14], [-8.75, 4.52, 44.98], [-1.46, 3.05, 44.86], [-10.65, 1.9, 44.81], [-14.1, 3.04, 44.78], [-1.22, 0.46, 44.77], [-2.26, 1.7, 44.42], [-6.58, 0.28, 44.32], [-13.5, 1.68, 44.12], [-5.73, 4.44, 44.03], [-9.29, 2.23, 44.0], [-6.77, 3.2, 43.91], [-11.92, 1.88, 43.8], [-15.42, 4.58, 43.33], [-2.68, 1.7, 42.86], [-14.28, 1.24, 42.78], [-8.88, 5.09, 42.77], [-4.83, 4.63, 42.69], [-7.75, 1.76, 42.21], [-11.25, 4.46, 41.75], [-0.75, 3.14, 41.64], [-13.87, 4.1, 41.54], [-1.78, 1.89, 41.52], [-9.66, 4.66, 41.43], [-0.94, 0.52, 41.23], [-5.26, 4.64, 41.13], [-6.3, 0.34, 40.78], [-9.07, 3.29, 40.76], [-12.51, 4.43, 40.74], [-6.06, 3.28, 40.69], [-14.41, 1.81, 40.58], [-9.36, 0.36, 40.41], [-2.68, 2.27, 40.24], [-4.0, 4.95, 40.17], [-12.58, 0.26, 39.84], [-12.43, 3.19, 39.64], [-1.76, 4.52, 39.45], [-4.68, 1.72, 39.29], [-7.64, 4.59, 39.01], [-10.56, 1.78, 38.85], [-15.53, 3.11, 38.66], [-15.38, 0.52, 38.45], [-8.32, 1.35, 38.12], [-9.64, 4.03, 38.05], [-2.96, 0.41, 37.88], [-13.55, 4.49, 37.72], [-6.26, 3.02, 37.6], [-15.44, 1.87, 37.56], [-3.3, 2.99, 37.45], [-6.01, 0.43, 37.52], [-7.06, 1.66, 37.17], [-11.37, 0.25, 37.04], [-2.65, 1.63, 36.84], [-10.52, 4.4, 36.76], [-14.04, 2.14, 36.84], [-11.61, 3.19, 36.72], [-1.05, 1.87, 36.56], [-4.66, 4.59, 35.91], [-7.53, 1.63, 35.63], [-3.3, 1.18, 35.44], [-14.11, 4.98, 35.58], [-9.59, 4.46, 35.44], [-12.5, 1.62, 35.03], [-0.4, 4.08, 33.79], [-5.57, 3.01, 34.44], [-3.05, 4.12, 33.92], [-6.63, 1.76, 34.28], [-14.45, 4.57, 34.08], [-5.59, 0.5, 34.14], [-10.23, 4.34, 33.92], [-11.25, 0.08, 33.82], [-13.75, 3.2, 33.61], [-1.78, 4.64, 33.11], [-10.85, 2.85, 33.78], [-3.81, 1.84, 33.31], [-14.19, 0.38, 33.22], [-7.56, 1.9, 33.0], [-9.16, 4.63, 32.75], [-1.67, 0.69, 32.83], [-1.81, 3.72, 31.66], [-9.61, 1.37, 32.42], [-15.31, 2.06, 32.28]], "relaxed_positions_A": [[-9.77, 2.75, 8.45], [-7.81, 1.4, 8.44], [-11.72, 0.0, 10.37], [-9.77, 4.15, 10.37], [-9.77, 2.77, 12.33], [-11.73, 1.38, 12.33], [-11.73, 0.0, 14.28], [-9.78, 4.15, 14.28], [-9.78, 2.77, 16.24], [-11.73, 1.38, 16.24], [-11.73, 5.53, 18.19], [-9.78, 4.15, 18.19], [-9.78, 2.77, 20.15], [-11.73, 1.38, 20.15], [-11.73, 0.0, 22.1], [-9.78, 4.15, 22.1], [-9.78, 2.77, 24.06], [-11.73, 1.38, 24.06], [-11.74, 5.55, 26.02], [-9.79, 4.15, 26.03], [-9.8, 2.7, 27.99], [-11.74, 1.29, 28.05], [-11.8, 0.1, 30.15], [-9.81, 4.57, 29.44], [-9.77, 3.64, 7.2], [-7.81, 0.52, 7.23], [-5.86, 2.75, 8.45], [-3.9, 1.4, 8.44], [-7.81, 0.0, 10.37], [-5.86, 4.15, 10.37], [-5.86, 2.77, 12.33], [-7.82, 1.38, 12.33], [-7.82, 0.0, 14.28], [-5.87, 4.15, 14.28], [-5.87, 2.77, 16.24], [-7.82, 1.38, 16.24], [-7.82, 5.53, 18.19], [-5.87, 4.15, 18.19], [-5.87, 2.77, 20.15], [-7.82, 1.38, 20.15], [-7.82, 0.0, 22.1], [-5.87, 4.15, 22.1], [-5.87, 2.77, 24.06], [-7.82, 1.38, 24.06], [-7.83, 5.54, 26.01], [-5.86, 4.16, 26.0], [-5.85, 2.73, 27.95], [-7.81, 1.38, 27.96], [-7.79, 0.18, 30.05], [-5.85, 4.52, 29.48], [-5.86, 3.64, 7.2], [-3.9, 0.52, 7.23], [-1.95, 2.75, 8.45], [-15.64, 1.4, 8.44], [-3.9, 0.0, 10.37], [-1.95, 4.15, 10.37], [-1.95, 2.77, 12.33], [-3.91, 1.38, 12.33], [-3.91, 0.0, 14.28], [-1.96, 4.15, 14.28], [-1.96, 2.77, 16.24], [-3.91, 1.38, 16.24], [-3.91, 5.53, 18.19], [-1.96, 4.15, 18.19], [-1.96, 2.77, 20.15], [-3.91, 1.38, 20.15], [-3.91, 0.0, 22.1], [-1.96, 4.15, 22.1], [-1.96, 2.77, 24.06], [-3.91, 1.38, 24.06], [-3.9, 0.0, 26.03], [-1.97, 4.12, 26.07], [-2.0, 2.74, 28.09], [-3.93, 1.31, 28.04], [-3.95, 0.21, 30.21], [-1.99, 4.29, 30.0], [-1.95, 3.64, 7.2], [-15.63, 0.52, 7.23], [-13.68, 2.75, 8.45], [-11.72, 1.4, 8.44], [-15.64, 0.0, 10.37], [-13.68, 4.15, 10.37], [-13.68, 2.77, 12.33], [-15.64, 1.38, 12.33], [0.0, 0.0, 14.28], [-13.69, 4.15, 14.28], [-13.69, 2.77, 16.24], [0.0, 1.38, 16.24], [0.0, 5.53, 18.19], [-13.69, 4.15, 18.19], [-13.69, 2.77, 20.15], [0.0, 1.38, 20.15], [0.0, 0.0, 22.1], [-13.69, 4.15, 22.1], [-13.69, 2.77, 24.06], [0.0, 1.38, 24.06], [-0.01, -0.02, 26.0], [-13.68, 4.15, 26.01], [-13.66, 2.79, 27.97], [0.02, 1.45, 27.95], [-15.5, -0.36, 29.44], [-13.6, 3.97, 30.12], [-13.68, 3.64, 7.2], [-11.72, 0.52, 7.23], [-7.64, 4.65, 53.24], [-13.59, 4.89, 53.1], [-6.0, 3.08, 53.07], [-5.75, 0.4, 52.72], [-13.97, 1.64, 52.86], [-15.57, 4.46, 52.49], [-8.82, 0.87, 52.6], [-3.81, 4.43, 52.08], [-12.21, 3.38, 51.89], [-5.79, 1.86, 51.99], [-8.95, 3.45, 51.8], [-11.96, 0.59, 51.79], [-12.9, 1.92, 51.68], [-1.96, 0.3, 51.41], [-8.63, 1.9, 51.35], [-0.93, 4.59, 51.23], [-4.43, 2.24, 51.24], [-1.92, 3.31, 51.1], [-7.04, 1.86, 50.94], [-10.67, 4.69, 50.44], [-13.5, 1.89, 50.14], [-9.5, 1.4, 50.1], [-4.18, 5.1, 50.02], [-0.0, 4.71, 49.89], [-2.84, 1.75, 49.52], [-6.46, 4.47, 48.96], [-11.57, 3.18, 48.78], [-9.1, 4.2, 48.69], [-12.64, 1.95, 48.76], [-4.87, 4.68, 48.63], [-11.79, 0.57, 48.49], [-0.45, 4.66, 48.34], [-1.49, 0.37, 48.0], [-4.26, 3.32, 47.98], [-7.71, 4.45, 47.96], [-1.26, 3.31, 47.91], [-9.6, 1.84, 47.8], [-4.56, 0.39, 47.63], [-13.51, 2.29, 47.46], [-14.83, 4.97, 47.39], [-7.77, 0.28, 47.05], [-7.63, 3.22, 46.86], [-12.59, 4.55, 46.67], [-15.52, 1.75, 46.51], [-2.83, 4.61, 46.22], [-5.76, 1.81, 46.07], [-10.72, 3.13, 45.88], [-10.57, 0.54, 45.67], [-3.52, 1.38, 45.34], [-4.83, 4.06, 45.27], [-13.8, 0.44, 45.1], [-8.74, 4.51, 44.94], [-1.45, 3.05, 44.82], [-10.64, 1.9, 44.77], [-14.09, 3.04, 44.75], [-1.22, 0.46, 44.73], [-2.25, 1.69, 44.39], [-6.57, 0.27, 44.29], [-13.5, 1.67, 44.08], [-5.73, 4.44, 43.99], [-9.29, 2.23, 43.96], [-6.77, 3.2, 43.87], [-11.91, 1.87, 43.77], [-15.41, 4.57, 43.3], [-2.68, 1.7, 42.82], [-14.28, 1.23, 42.74], [-8.88, 5.09, 42.73], [-4.83, 4.63, 42.65], [-7.74, 1.76, 42.17], [-11.24, 4.46, 41.71], [-0.74, 3.13, 41.61], [-13.87, 4.1, 41.5], [-1.78, 1.88, 41.48], [-9.66, 4.65, 41.4], [-0.93, 0.52, 41.19], [-5.26, 4.64, 41.09], [-6.29, 0.34, 40.75], [-9.07, 3.29, 40.73], [-12.51, 4.42, 40.7], [-6.06, 3.28, 40.66], [-14.41, 1.81, 40.54], [-9.36, 0.36, 40.37], [-2.68, 2.27, 40.2], [-3.99, 4.94, 40.14], [-12.58, 0.25, 39.8], [-12.43, 3.19, 39.6], [-1.75, 4.52, 39.41], [-4.68, 1.72, 39.25], [-7.64, 4.58, 38.97], [-10.56, 1.78, 38.81], [-15.52, 3.1, 38.62], [-15.38, 0.51, 38.42], [-8.32, 1.35, 38.08], [-9.64, 4.03, 38.02], [-2.96, 0.41, 37.85], [-13.55, 4.49, 37.68], [-6.26, 3.02, 37.57], [-15.43, 1.87, 37.53], [-3.3, 2.98, 37.37], [-6.01, 0.42, 37.46], [-7.06, 1.66, 37.13], [-11.37, 0.24, 36.97], [-2.63, 1.61, 36.79], [-10.5, 4.39, 36.71], [-14.03, 2.14, 36.8], [-11.6, 3.19, 36.66], [-1.04, 1.86, 36.51], [-4.65, 4.57, 35.93], [-7.54, 1.64, 35.59], [-3.24, 1.11, 35.38], [-14.08, 5.0, 35.46], [-9.58, 4.46, 35.38], [-12.47, 1.6, 35.04], [-0.41, 4.0, 33.73], [-5.54, 2.99, 34.43], [-3.08, 4.11, 33.77], [-6.61, 1.76, 34.25], [-14.46, 4.51, 33.99], [-5.59, 0.49, 34.1], [-10.22, 4.34, 33.86], [-11.25, 0.07, 33.75], [-13.78, 3.1, 33.56], [-1.76, 4.58, 33.0], [-10.86, 2.86, 33.73], [-3.8, 1.78, 33.31], [-14.22, 0.23, 32.99], [-7.55, 1.93, 32.97], [-9.18, 4.62, 32.66], [-1.62, 0.61, 32.64], [-1.74, 3.64, 31.54], [-9.59, 1.4, 32.41], [-15.27, 1.99, 32.22]], "largest_force_eV_per_A": 0.067}, "notes_on_the_results": {"warnings": ["Alone, the slab of SiGe has states deep in its gap, as a face that isn't fully reconstructed does. Its bare levels, the dipole and the work may therefore be far from a real surface's, and so may the line-up where the crystals hardly bond.", "Alone, the slab of La₂Si₂O₇ has states deep in its gap, as a face that isn't fully reconstructed does. Its bare levels, the dipole and the work may therefore be far from a real surface's, and so may the line-up where the crystals hardly bond."]}, "run_times": ["structure search with the learned potential PET-MAD and D3 (236 atoms): 801 s on 16 vCPUs (AMD EPYC).", "r²SCAN+rVV10 potentials and edges of a bulk crystal in our DFT code, 2 runs (2 to 44 atoms): 3 to 11 s each on 16 vCPUs (AMD EPYC).", "HSE06 band edges of a bulk crystal in our DFT code (2 atoms): 4 s on 16 vCPUs (AMD EPYC).", "HSE06 band edges of a bulk crystal in our DFT code (44 atoms): 19 s on 60 vCPUs (AMD EPYC).", "r²SCAN+rVV10 relaxation of a slab in our DFT code, 3 runs (104 to 236 atoms): 152 to 1,978 s each on 16 vCPUs (AMD EPYC).", "r²SCAN+rVV10 single point of a slab in our DFT code, 3 runs (104 to 236 atoms): 52 to 408 s each on 16 vCPUs (AMD EPYC)."]}